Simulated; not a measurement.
{"formula": "ZrNi6Si4", "space_group": "P-6m2", "property": "orbital make-up of the electronic states", "method": {"name": "r²SCAN, with Löwdin's projections of the states", "program": "our DFT code", "known_error": "In our tests on 61 crystals, our DFT code and VASP agreed within 0.05 eV on a centre and 1 point on a share nine times in ten, but another choice of orbitals often changes a share by 10 to 60% of itself, and typically moves a centre by 0.1 eV, or by 0.3 for an early metal's d and 0.7 for a metal's p."}, "notes": ["Our DFT code projects the states on free atoms' orbitals, made orthogonal by Löwdin's method, and our own script averages over energy, so counts and shares are approximate.", "A shell's centre is the mean energy of the middle 80% of its filled states, over all its element's atoms, and its marks are the means around their 10% and 90% points. Its count includes its share of the bonds, so a formally empty shell has one too.", "Energies are from the Fermi level, and states are counted down to −12 eV, or −17 for Zr 4d and Si 3p. A shell may have gaps between its marks, so its centre is a mean and needn't be a level. Weight in a distant band can pull a mark far out, and the centre too.", "Densities of states are of both spins, and are converged to about 5%, except beside narrow peaks and in dips. Those at the Fermi level are averaged over about 0.1 eV, so beside a steep edge they take in its tail.", "The rest of the states lies in shells that aren't named, such as most elements' outer s, or in no orbital, as between the atoms. Most metals' empty p shells aren't projected on, so their neighbours' counts and shares take in part of that weight."], "structure": {"cell": {"a": 6.522, "c": 3.592}, "sites": [["Zr", "1a", 0, 0, 0], ["Ni", "3j", 0.5347, 0.4653, 0], ["Ni", "3k", 0.2022, 0.7978, 0.5], ["Si", "1c", "1/3", "2/3", 0], ["Si", "3k", 0.8066, 0.1934, 0.5]], "relaxed_in": "r²SCAN", "starting_structure": "a guess, made by putting other elements into another crystal's structure, and relaxing or resizing it with learned potentials"}, "values": {"filled_shells": {"Zr 4d": {"electrons_per_atom": 3.2, "centre_eV": -2.88, "lower_mark_eV": -7.1, "upper_mark_eV": -0.3}, "Ni 3d": {"electrons_per_atom": 8.9, "centre_eV": -2.61, "lower_mark_eV": -4.5, "upper_mark_eV": -1.2}, "Si 3p": {"electrons_per_atom": 3.1, "centre_eV": -4.61, "lower_mark_eV": -7.8, "upper_mark_eV": -1.5}}, "states_at_the_fermi_level_per_eV_per_atom": 0.7, "mean_states_per_eV_per_atom_in_ranges_from_the_fermi_level": {"−1.5 to 0 eV": 0.59, "−0.3 to 0 eV": 0.48, "0 to 0.3 eV": 0.48, "0 to 1.5 eV": 0.33}, "shares_at_the_fermi_level_percent": {"Ni 3d": 58, "Zr 4d": 19, "Si 3p": 16, "the rest": 7}, "states_at_the_fermi_level_per_eV_per_atom_of_its_element": {"Zr 4d": 1.47, "Ni 3d": 0.75, "Si 3p": 0.31}}, "ground_state": {"method": "r²SCAN", "program": "our DFT code", "energy_above_hull_meV_per_atom": 1, "magnetic_order": "none"}, "notes_on_the_results": {"notes": ["Within 1.5 eV of the Fermi level the density of states, per eV and atom and averaged over about 0.1 eV, is highest (0.94) at the lower end of that range. Within 1.5 eV of the Fermi level it is lowest (0.18) at +1.00 eV."]}, "run_times": {"this_property": ["Our DFT code, r²SCAN single point with density of states (11 atoms, 490 k-points, 2,592-point k-mesh for the density of states): 30 s on 16 vCPUs (AMD EPYC)."]}}